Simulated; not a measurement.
{"material": "amorphous Si₆₂Y₂₇Ta₁₁ oxide", "family": "silicate, aluminate and oxynitride glasses", "design": {"Al": 0, "Mg": 0, "Sr": 0, "La": 0, "Y": 27, "Sc": 0, "Ta": 11, "Ti": 0, "nitrogen": 0}, "nominal_atomic_percent": {"Si": 21.23, "Y": 9.25, "Ta": 3.77, "O": 65.75}, "method": "One small cell of this glass, which a learned potential quenched from the melt. r²SCAN in the DFT code relaxed the atoms without spin, in a cell whose volume the potential had set, and HSE06 was run on the result. A gap lies between a cell's highest filled and lowest empty levels at Γ, so tail and defect states count. The formation energy is from the elements' crystals and O₂ and N₂ molecules, with no correction. The quench is many orders of magnitude faster than any real melt's, and the glass has no hydrogen or pores, so a deposited film may be denser or lighter. This composition may crystallise or unmix when it is really melted.", "check_against_measurements": "None of these values has been checked against measurements.", "atoms_in_the_cell": {"O": 52, "Si": 17, "Ta": 3, "Y": 7}, "shows_crystalline_order": false, "formation_energy_ev_per_atom": -3.135, "r2scan_gap_ev": 4.009, "hse06_gap_ev": 5.108, "relaxation": {"converged": true, "steps": 10, "energy_change_ev": -0.178, "largest_force_left_ev_per_angstrom": 0.053}, "structure_from_the_learned_potential": {"cubic_cell_side_angstrom": 10.419, "positions_angstrom": {"O": [[2.936, 7.591, 7.932], [3.346, 2.911, 5.728], [6.825, 10.302, 1.95], [7.546, 7.923, 6.449], [5.713, 7.885, 1.401], [9.076, 7.124, 1.49], [6.443, 1.073, 8.581], [10.165, 5.812, 3.555], [4.335, 9.972, 7.872], [1.683, 9.835, 7.771], [8.268, 7.742, 3.886], [5.542, 1.848, 3.584], [2.321, 8.956, 0.793], [4.369, 2.898, 1.424], [6.035, 2.147, 6.249], [5.432, 6.734, 7.323], [1.838, 5.851, 1.366], [5.513, 4.343, 4.843], [0.773, 1.698, 3.989], [4.027, 5.91, 9.759], [5.827, 7.136, 4.591], [7.605, 3.867, 0.047], [2.494, 1.207, 1.249], [7.817, 9.022, 0.043], [2.192, 3.467, 0.003], [10.159, 8.475, 9.045], [4.96, 4.093, 7.492], [10.22, 3.935, 1.122], [7.445, 7.07, 8.925], [0.986, 2.449, 7.164], [3.968, 1.66, 9.453], [7.606, 5.189, 7.141], [9.63, 3.014, 9.115], [5.277, 9.939, 10.321], [2.353, 4.672, 7.536], [3.182, 8.984, 5.766], [1.062, 4.217, 5.221], [1.746, 3.724, 2.68], [8.005, 2.475, 2.972], [7.768, 5.248, 2.913], [8.609, 2.383, 6.851], [3.552, 5.919, 5.439], [9.534, 5.632, 9.706], [6.7, 9.746, 4.863], [3.2, 10.392, 3.592], [2.672, 7.801, 3.411], [4.396, 5.559, 2.936], [8.963, 0.332, 4.244], [0.717, 0.303, 10.074], [0.325, 10.313, 2.156], [0.905, 9.465, 4.568], [9.726, 0.496, 7.965]], "Si": [[2.517, 9.142, 4.297], [8.796, 6.482, 2.972], [7.063, 8.123, 4.881], [1.45, 4.317, 1.18], [5.012, 0.457, 9.053], [7.041, 6.651, 7.419], [0.124, 0.229, 3.76], [0.408, 9.925, 8.725], [1.509, 10.298, 1.02], [3.319, 2.335, 0.351], [3.054, 9.083, 7.351], [9.932, 2.156, 7.757], [1.91, 3.594, 6.424], [6.399, 9.188, 0.815], [4.964, 3.32, 6.043], [9.194, 4.142, 10.245], [4.848, 5.846, 4.481]], "Ta": [[7.12, 0.848, 3.465], [8.901, 7.474, 10.053], [3.827, 5.878, 7.959]], "Y": [[1.963, 5.799, 3.795], [3.624, 7.255, 1.186], [6.238, 3.856, 2.326], [7.013, 3.417, 8.201], [9.961, 3.522, 3.588], [3.195, 2.015, 3.379], [7.483, 0.457, 6.763]]}}, "structure_relaxed_by_dft": {"cubic_cell_side_angstrom": 10.419, "positions_angstrom": {"O": [[2.961, 7.547, 7.971], [3.377, 2.894, 5.702], [6.896, 10.26, 2.024], [7.527, 7.952, 6.434], [5.67, 7.933, 1.374], [9.101, 7.143, 1.491], [6.416, 1.093, 8.492], [10.121, 5.818, 3.577], [4.357, 9.91, 7.947], [1.722, 9.826, 7.837], [8.225, 7.732, 3.865], [5.495, 1.849, 3.463], [2.37, 8.99, 0.786], [4.358, 2.959, 1.375], [6.107, 2.108, 6.065], [5.461, 6.68, 7.36], [1.795, 5.87, 1.339], [5.515, 4.34, 4.782], [0.766, 1.707, 4.005], [4.082, 5.836, 9.746], [5.801, 7.115, 4.605], [7.595, 3.85, 0.022], [2.507, 1.22, 1.261], [7.808, 9.01, 0.059], [2.156, 3.473, 0.005], [10.188, 8.474, 9.067], [5.03, 4.046, 7.433], [10.196, 3.923, 1.104], [7.484, 7.108, 8.902], [1.009, 2.412, 7.149], [3.951, 1.691, 9.424], [7.663, 5.217, 7.109], [9.584, 3.055, 9.036], [5.326, 10.093, 10.396], [2.404, 4.59, 7.584], [3.193, 8.961, 5.803], [1.069, 4.214, 5.256], [1.706, 3.757, 2.688], [7.99, 2.459, 2.958], [7.746, 5.253, 2.842], [8.645, 2.325, 6.807], [3.535, 5.881, 5.452], [9.492, 5.636, 9.719], [6.661, 9.745, 4.849], [3.176, 10.408, 3.639], [2.617, 7.832, 3.439], [4.341, 5.613, 2.922], [8.949, 0.351, 4.296], [0.701, 0.307, 10.13], [0.376, 10.277, 2.228], [0.894, 9.505, 4.662], [9.763, 0.487, 7.986]], "Si": [[2.491, 9.161, 4.349], [8.774, 6.484, 2.95], [7.026, 8.121, 4.864], [1.423, 4.331, 1.179], [5.009, 0.492, 9.057], [7.067, 6.663, 7.408], [0.108, 0.236, 3.816], [0.435, 9.927, 8.772], [1.524, 10.296, 1.063], [3.3, 2.356, 0.334], [3.073, 9.048, 7.392], [9.961, 2.135, 7.739], [1.947, 3.569, 6.43], [6.399, 9.221, 0.831], [5.007, 3.297, 5.981], [9.18, 4.138, 10.235], [4.807, 5.842, 4.466]], "Ta": [[7.079, 0.88, 3.492], [8.916, 7.483, 10.056], [3.846, 5.846, 7.964]], "Y": [[1.916, 5.823, 3.821], [3.589, 7.25, 1.232], [6.233, 3.84, 2.288], [7.087, 3.436, 8.139], [9.953, 3.521, 3.619], [3.13, 2.018, 3.375], [7.492, 0.405, 6.73]]}}, "run_times": ["a learned potential's quench at 7 K/ps in LAMMPS, 4 melts to a run, 4 runs (400 atoms): 3,804 to 3,851 s each on 4 vCPUs (AMD EPYC).", "a learned potential's quench of 6 small cells in LAMMPS (79 atoms): 240 s on 4 vCPUs (AMD EPYC).", "r²SCAN relaxation, 6 runs (76 to 79 atoms): 45 to 86 s each on 16 vCPUs (AMD EPYC, Intel Xeon).", "r²SCAN single point, 6 runs (76 to 79 atoms): 6 to 10 s each on 16 vCPUs (AMD EPYC, Intel Xeon).", "HSE06 single point, 6 runs (76 to 79 atoms): 13 to 40 s each on 16 vCPUs (AMD EPYC, Intel Xeon)."]}